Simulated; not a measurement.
{"series": "Reactions with AlCl3 in the gas: exchange of ligands, by its Al–Cl, at a precursor's Me-amd", "what_changes": "the precursor, which may be a fragment of one or the product of its earlier exchanges, and may never have been made", "about": "These values are gathered from the members' own records, and the series may have further members that aren't given here. A pair of members is compared in the methods that have both. The methods disagree on it if two put it in opposite orders, each by more than any stated margin, and it's otherwise too close to tell if one is within that margin. Signs are counted likewise. A percentage is null where the mean size is within the margin. Agreement between methods doesn't show that they're right.", "quantities": [{"quantity": "the reaction's enthalpy at 298 K, in kJ/mol", "methods_and_checks": ["Single points in def2-TZVPD in PySCF, on ωB97X-D3(BJ) structures (or in a few cases ωB97X-V's) that the learned potential OrbMol-v2 proposed, with harmonic thermal terms. Each is one reaction of free molecules in the gas, which was listed by rule, and the pair may react faster in another way. Against measurements on small molecules, ωB97M-V missed three of our five marks. Its reaction enthalpies are off by 7 kJ/mol on average (8%) in 27 cases with no transition metal, which passed, and by 20 (24%) in 14 with one, which missed. Its 16 rates of abstraction are off threefold on average, which passed. Its 12 other rates are off twentyfold, and their changes between like cases by 106%, which missed. The worst are its only two of transition metals: Ti(NMe2)4 with NH3 is ten million times too slow, for no known reason, and Fe(CO)4 with H2, which changes spin, 20,000 times too fast. Its 20 activation energies are off by 7 kJ/mol (42%), which missed. In that order CCSD(T), which lacks that Ti case, is off by 6%, 16%, elevenfold, eightfold and 21%. Four more cases have no calculated rate. Nearly all the rates are of silanes and germanes, and none is of Mo, W, Ru, Rh or Ir, nor of an exchange between centres, a silylation, an addition to an oxo or a transfer of O."], "members": [{"member": "Co(Me-amd)2 + AlCl3 → Co(Me-amd)Cl + Al(Me-amd)Cl2 (Me-amd is N,N'-dimethylacetamidinate, C4H9N2) (Co(Me-amd)2 as a quartet) (Co(Me-amd)Cl as a quartet)", "note": "Its own record has doubts.", "ωB97M-V": -106.0, "PW6B95-D3(BJ)": -108.7, "PBE0-D3(BJ)": -109.0, "r²SCAN-D4": -107.3}, {"member": "Cu(Me-amd) + AlCl3 → CuCl + Al(Me-amd)Cl2 (Me-amd is N,N'-dimethylacetamidinate, C4H9N2)", "note": "Its own record has doubts.", "ωB97M-V": -145.9, "PW6B95-D3(BJ)": -146.0, "PBE0-D3(BJ)": -147.6, "r²SCAN-D4": -136.7}, {"member": "Ir(Me-amd)(CO)2 + AlCl3 → IrCl(CO)2 + Al(Me-amd)Cl2 (Me-amd is N,N'-dimethylacetamidinate, C4H9N2)", "note": "Its own record has doubts.", "ωB97M-V": -0.7, "PW6B95-D3(BJ)": -7.0, "PBE0-D3(BJ)": -5.2, "r²SCAN-D4": -7.0}, {"member": "Ni(Me-amd)2 + AlCl3 → Ni(Me-amd)Cl + Al(Me-amd)Cl2 (Me-amd is N,N'-dimethylacetamidinate, C4H9N2) (Ni(Me-amd)Cl as a triplet)", "note": "Its own record has doubts.", "ωB97M-V": -95.8, "PW6B95-D3(BJ)": -96.6, "PBE0-D3(BJ)": -103.8, "r²SCAN-D4": -84.5}, {"member": "Rh(Me-amd)(CO)2 + AlCl3 → RhCl(CO)2 + Al(Me-amd)Cl2 (Me-amd is N,N'-dimethylacetamidinate, C4H9N2)", "note": "Its own record has doubts.", "ωB97M-V": -24.1, "PW6B95-D3(BJ)": -28.7, "PBE0-D3(BJ)": -26.3, "r²SCAN-D4": -17.2}, {"member": "Ru(Me-amd)2(CO)2 + AlCl3 → Ru(Me-amd)Cl(CO)2 + Al(Me-amd)Cl2 (Me-amd is N,N'-dimethylacetamidinate, C4H9N2)", "note": "Its own record has doubts.", "ωB97M-V": -39.6, "PW6B95-D3(BJ)": -45.8, "PBE0-D3(BJ)": -45.2, "r²SCAN-D4": -43.7}, {"member": "Sc(Me-amd)Cp2 + AlCl3 → ScCp2Cl + Al(Me-amd)Cl2 (Me-amd is N,N'-dimethylacetamidinate, C4H9N2) (Cp is cyclopentadienyl, C5H5)", "ωB97M-V": -85.1, "PW6B95-D3(BJ)": -90.5, "PBE0-D3(BJ)": -91.3, "r²SCAN-D4": -86.7}], "agreement": {"margin": 4.0, "all methods": {"on_each_member's_sign": {"agree": 6, "disagree": 0, "too_close_to_tell": 1}, "on_each_pair's_order": {"agree": 20, "disagree": 0, "too_close_to_tell": 1}}, "PW6B95-D3(BJ) against ωB97M-V": {"on_each_member's_sign": {"agree": 6, "disagree": 0, "too_close_to_tell": 1}, "on_each_pair's_order": {"agree": 21, "disagree": 0}, "mean_difference": -3.73, "mean_absolute_difference_as_percent_of_the_mean_size": 5.2, "mean_absolute_difference_in_changes_between_members_as_percent_of_their_mean_size": 4.9}, "PBE0-D3(BJ) against ωB97M-V": {"on_each_member's_sign": {"agree": 6, "disagree": 0, "too_close_to_tell": 1}, "on_each_pair's_order": {"agree": 21, "disagree": 0}, "mean_difference": -4.46, "mean_absolute_difference_as_percent_of_the_mean_size": 6.3, "mean_absolute_difference_in_changes_between_members_as_percent_of_their_mean_size": 4.5}, "r²SCAN-D4 against ωB97M-V": {"on_each_member's_sign": {"agree": 6, "disagree": 0, "too_close_to_tell": 1}, "on_each_pair's_order": {"agree": 20, "disagree": 0, "too_close_to_tell": 1}, "mean_difference": 2.01, "mean_absolute_difference_as_percent_of_the_mean_size": 8.2, "mean_absolute_difference_in_changes_between_members_as_percent_of_their_mean_size": 13.4}}}, {"quantity": "the enthalpy of the fastest path's highest saddle over the free reactants at 298 K, in kJ/mol", "methods_and_checks": ["Single points in def2-TZVPD in PySCF, on ωB97X-D3(BJ) structures (or in a few cases ωB97X-V's) that the learned potential OrbMol-v2 proposed, with harmonic thermal terms. Each is one reaction of free molecules in the gas, which was listed by rule, and the pair may react faster in another way. Against measurements on small molecules, ωB97M-V missed three of our five marks. Its reaction enthalpies are off by 7 kJ/mol on average (8%) in 27 cases with no transition metal, which passed, and by 20 (24%) in 14 with one, which missed. Its 16 rates of abstraction are off threefold on average, which passed. Its 12 other rates are off twentyfold, and their changes between like cases by 106%, which missed. The worst are its only two of transition metals: Ti(NMe2)4 with NH3 is ten million times too slow, for no known reason, and Fe(CO)4 with H2, which changes spin, 20,000 times too fast. Its 20 activation energies are off by 7 kJ/mol (42%), which missed. In that order CCSD(T), which lacks that Ti case, is off by 6%, 16%, elevenfold, eightfold and 21%. Four more cases have no calculated rate. Nearly all the rates are of silanes and germanes, and none is of Mo, W, Ru, Rh or Ir, nor of an exchange between centres, a silylation, an addition to an oxo or a transfer of O."], "members": [{"member": "Cu(Me-amd) + AlCl3 → CuCl + Al(Me-amd)Cl2 (Me-amd is N,N'-dimethylacetamidinate, C4H9N2)", "note": "Its own record has doubts.", "ωB97M-V": -229.5, "PW6B95-D3(BJ)": -236.9, "PBE0-D3(BJ)": -233.4, "r²SCAN-D4": -232.1}, {"member": "Ir(Me-amd)(CO)2 + AlCl3 → IrCl(CO)2 + Al(Me-amd)Cl2 (Me-amd is N,N'-dimethylacetamidinate, C4H9N2)", "note": "Its own record has doubts.", "ωB97M-V": -125.9, "PW6B95-D3(BJ)": -118.2, "PBE0-D3(BJ)": -119.8, "r²SCAN-D4": -115.3}, {"member": "Rh(Me-amd)(CO)2 + AlCl3 → RhCl(CO)2 + Al(Me-amd)Cl2 (Me-amd is N,N'-dimethylacetamidinate, C4H9N2)", "note": "Its own record has doubts.", "ωB97M-V": -120.1, "PW6B95-D3(BJ)": -117.5, "PBE0-D3(BJ)": -113.2, "r²SCAN-D4": -103.2}, {"member": "Ru(Me-amd)2(CO)2 + AlCl3 → Ru(Me-amd)Cl(CO)2 + Al(Me-amd)Cl2 (Me-amd is N,N'-dimethylacetamidinate, C4H9N2)", "note": "Its own record has doubts.", "ωB97M-V": -149.0, "PW6B95-D3(BJ)": -144.3, "PBE0-D3(BJ)": -140.8, "r²SCAN-D4": -139.9}], "agreement": {"margin": 4.0, "all methods": {"on_each_member's_sign": {"agree": 4, "disagree": 0}, "on_each_pair's_order": {"agree": 5, "disagree": 0, "too_close_to_tell": 1}}, "PW6B95-D3(BJ) against ωB97M-V": {"on_each_member's_sign": {"agree": 4, "disagree": 0}, "on_each_pair's_order": {"agree": 5, "disagree": 0, "too_close_to_tell": 1}, "mean_difference": 1.9, "mean_absolute_difference_as_percent_of_the_mean_size": 3.6, "mean_absolute_difference_in_changes_between_members_as_percent_of_their_mean_size": 13.5}, "PBE0-D3(BJ) against ωB97M-V": {"on_each_member's_sign": {"agree": 4, "disagree": 0}, "on_each_pair's_order": {"agree": 6, "disagree": 0}, "mean_difference": 4.32, "mean_absolute_difference_as_percent_of_the_mean_size": 4.0, "mean_absolute_difference_in_changes_between_members_as_percent_of_their_mean_size": 10.6}, "r²SCAN-D4 against ωB97M-V": {"on_each_member's_sign": {"agree": 4, "disagree": 0}, "on_each_pair's_order": {"agree": 6, "disagree": 0}, "mean_difference": 8.5, "mean_absolute_difference_as_percent_of_the_mean_size": 6.3, "mean_absolute_difference_in_changes_between_members_as_percent_of_their_mean_size": 17.1}}}]}